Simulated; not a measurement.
{"series": "Adsorption of the hydrogen halides on hydroxylated monoclinic HfO₂(-111), with 2.3 terminal OH, 2.3 bridging OH and 2.3 H₂O per nm², beyond DFT", "what_changes": "the halogen", "about": "These values are gathered from the members' own records, and the series may have further members that aren't given here. A pair of members is compared in the methods that have both. The methods disagree on it if two put it in opposite orders, each by more than any stated margin, and it's otherwise too close to tell if one is within that margin. Signs are counted likewise. A percentage is null where the mean size is within the margin. Agreement between methods doesn't show that they're right.", "quantities": [{"quantity": "adsorption energy, in eV", "methods_and_checks": ["Plane-wave PAW DFT, with one adsorbate in a periodic slab's cell. A learned potential proposed the poses, r²SCAN+rVV10 relaxed the best, and the other functionals took its lowest structure, which they relaxed again on metals and left as it was elsewhere, so another form may be lower in them. Each value is for the lowest structure found in which the adsorbate stays whole, counted from the clean slab and the free adsorbate, and is negative for binding. A member that reacted in every start, or in effect in its lowest structure, is missing. Reactions weren't searched for and no barrier was calculated, so a member with no remark on a lower product may be only metastable too. Members can also differ in their cell, as each one's coverage shows, and unlike surfaces in their slab's thickness and in how fully they're ended. The methods beyond DFT are single points on r²SCAN+rVV10's structures. The RPA takes the whole slab and PBEsol's orbitals, and rSE adds renormalised single excitations. A CCSD(T)-corrected value is RPA+rSE's on the slab, or failing that r²SCAN+rVV10's, plus CCSD(T)'s difference from it on a capped cluster."], "members": [{"member": "HF", "note": "0.8 per nm²; hydrogen-bonded; the search also met a lower product of a reaction, at -1.79 eV in r²SCAN+rVV10; in r²SCAN+rVV10 its class is unchecked against measurements; in RPA+rSE its class is unchecked against measurements", "RPA+rSE": -0.75, "RPA": -0.61, "r²SCAN+rVV10": -0.81, "rev-vdW-DF2": -0.77, "RPBE-D3": -0.68, "HSE06-D3": -0.78, "ωB97M-V": -0.71}, {"member": "HCl", "note": "0.8 per nm²; hydrogen-bonded; the search also met a lower product of a reaction, at -1.73 eV in r²SCAN+rVV10; in r²SCAN+rVV10 its class is unchecked against measurements; in RPA+rSE its class is unchecked against measurements", "RPA+rSE": -0.32, "RPA": -0.19, "r²SCAN+rVV10": -0.46, "rev-vdW-DF2": -0.4, "RPBE-D3": -0.38, "HSE06-D3": -0.45, "ωB97M-V": -0.33}], "agreement": {"margin": 0.05, "all methods": {"on_each_member's_sign": {"agree": 2, "disagree": 0}, "on_each_pair's_order": {"agree": 1, "disagree": 0}}, "RPA against RPA+rSE": {"on_each_member's_sign": {"agree": 2, "disagree": 0}, "on_each_pair's_order": {"agree": 1, "disagree": 0}, "mean_difference": 0.135, "mean_absolute_difference_as_percent_of_the_mean_size": 25.2, "mean_absolute_difference_in_changes_between_members_as_percent_of_their_mean_size": 2.3}, "r²SCAN+rVV10 against RPA+rSE": {"on_each_member's_sign": {"agree": 2, "disagree": 0}, "on_each_pair's_order": {"agree": 1, "disagree": 0}, "mean_difference": -0.1, "mean_absolute_difference_as_percent_of_the_mean_size": 18.7, "mean_absolute_difference_in_changes_between_members_as_percent_of_their_mean_size": 18.6}, "rev-vdW-DF2 against RPA+rSE": {"on_each_member's_sign": {"agree": 2, "disagree": 0}, "on_each_pair's_order": {"agree": 1, "disagree": 0}, "mean_difference": -0.05, "mean_absolute_difference_as_percent_of_the_mean_size": 9.3, "mean_absolute_difference_in_changes_between_members_as_percent_of_their_mean_size": 14.0}, "RPBE-D3 against RPA+rSE": {"on_each_member's_sign": {"agree": 2, "disagree": 0}, "on_each_pair's_order": {"agree": 1, "disagree": 0}, "mean_difference": 0.005, "mean_absolute_difference_as_percent_of_the_mean_size": 12.1, "mean_absolute_difference_in_changes_between_members_as_percent_of_their_mean_size": 30.2}, "HSE06-D3 against RPA+rSE": {"on_each_member's_sign": {"agree": 2, "disagree": 0}, "on_each_pair's_order": {"agree": 1, "disagree": 0}, "mean_difference": -0.08, "mean_absolute_difference_as_percent_of_the_mean_size": 15.0, "mean_absolute_difference_in_changes_between_members_as_percent_of_their_mean_size": 23.3}, "ωB97M-V against RPA+rSE": {"on_each_member's_sign": {"agree": 2, "disagree": 0}, "on_each_pair's_order": {"agree": 1, "disagree": 0}, "mean_difference": 0.015, "mean_absolute_difference_as_percent_of_the_mean_size": 4.7, "mean_absolute_difference_in_changes_between_members_as_percent_of_their_mean_size": 11.6}}}]}